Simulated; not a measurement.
{"material": "Cu2Cd", "structure_type": "space group P6_3/mmc", "space_group": "P6_3/mmc (194)", "method": "Plane-wave PAW DFT, on a perfect, fully ordered crystal. r²SCAN, PBEsol and RPBE each relaxed it at 0 K within its space group, and searched its primitive cell for a lower electronic or magnetic state. Each keeps its own lattice. The main method is r²SCAN, whose lattice and moments any further method takes, with no such search. Spin–orbit coupling is left out unless it's named. The values are thermal means at 295 K over the interpolated bands' Fermi surface, of both spins. ρλ is the resistivity times the mean free path if every state has the same path, and at equal specularity and reflection a lower one usually means that walls and grain boundaries cost less. Its mean is that of the mean conductivity. The ballistic conductance is per area of the named plane. Sheets are counted in the double-zone scheme where the space group sticks bands together. A separate HSE06 run did search for a lower state, and the doubts give its result. These values have no lab check of their own.", "conventional_cell_by_method": {"r²SCAN": {"a_A": 4.973, "c_A": 8.0022}, "PBEsol": {"a_A": 4.943, "c_A": 7.9506}, "RPBE": {"a_A": 5.115, "c_A": 8.2174}}, "primitive_cell_in_r²SCAN": {"vectors_A": [[4.973, 0.0, 0.0], [-2.4865, 4.3068, 0.0], [0.0, 0.0, 8.0022]], "fractional_sites": [["Cu", 0.0, 0.0, 0.0], ["Cu", 0.0, 0.0, 0.5], ["Cu", 0.1686, 0.3371, 0.25], ["Cu", 0.6629, 0.8314, 0.25], ["Cu", 0.1686, 0.8314, 0.25], ["Cu", 0.8314, 0.6629, 0.75], ["Cu", 0.3371, 0.1686, 0.75], ["Cu", 0.8314, 0.1686, 0.75], ["Cd", 0.3333, 0.6667, 0.5615], ["Cd", 0.6667, 0.3333, 0.0615], ["Cd", 0.6667, 0.3333, 0.4385], ["Cd", 0.3333, 0.6667, 0.9385]]}, "by_method": {"r²SCAN": {"rho_lambda_1e-16_ohm_m2": {"along a": 8.94, "along c": 10.9, "mean": 9.49}, "ballistic_conductance_1e15_S_m2": {"(0001)": 0.7, "(10-10)": 0.803, "(11-20)": 0.83, "(10-11)": 0.793, "mean over all planes": 0.79}, "area_of_both_spins_per_A2": 32.2, "mean_speed_1e5_m_s": 9.51, "states_per_eV_and_atom": 0.338}, "PBEsol": {"rho_lambda_1e-16_ohm_m2": {"along a": 8.81, "along c": 10.6, "mean": 9.32}, "ballistic_conductance_1e15_S_m2": {"(0001)": 0.717, "(10-10)": 0.817, "(11-20)": 0.845, "(10-11)": 0.805, "mean over all planes": 0.805}, "area_of_both_spins_per_A2": 32.8, "mean_speed_1e5_m_s": 9.06, "states_per_eV_and_atom": 0.355}, "RPBE": {"rho_lambda_1e-16_ohm_m2": {"along a": 9.29, "along c": 10.7, "mean": 9.72}, "ballistic_conductance_1e15_S_m2": {"(0001)": 0.704, "(10-10)": 0.778, "(11-20)": 0.804, "(10-11)": 0.772, "mean over all planes": 0.771}, "area_of_both_spins_per_A2": 31.4, "mean_speed_1e5_m_s": 9.35, "states_per_eV_and_atom": 0.358}, "r²SCAN with spin–orbit coupling": {"rho_lambda_1e-16_ohm_m2": {"along a": 8.97, "along c": 10.9, "mean": 9.53}, "ballistic_conductance_1e15_S_m2": {"(0001)": 0.697, "(10-10)": 0.8, "(11-20)": 0.827, "(10-11)": 0.789, "mean over all planes": 0.787}, "area_of_both_spins_per_A2": 32.1, "mean_speed_1e5_m_s": 9.45, "states_per_eV_and_atom": 0.338}, "LAK": {"rho_lambda_1e-16_ohm_m2": {"along a": 9.08, "along c": 11.0, "mean": 9.65}, "ballistic_conductance_1e15_S_m2": {"(0001)": 0.686, "(10-10)": 0.789, "(11-20)": 0.818, "(10-11)": 0.78, "mean over all planes": 0.777}, "area_of_both_spins_per_A2": 31.7, "mean_speed_1e5_m_s": 9.36, "states_per_eV_and_atom": 0.339}, "TASK": {"rho_lambda_1e-16_ohm_m2": {"along a": 8.92, "along c": 10.9, "mean": 9.5}, "ballistic_conductance_1e15_S_m2": {"(0001)": 0.699, "(10-10)": 0.804, "(11-20)": 0.831, "(10-11)": 0.793, "mean over all planes": 0.79}, "area_of_both_spins_per_A2": 32.2, "mean_speed_1e5_m_s": 10.2, "states_per_eV_and_atom": 0.315}, "HSE06": {"rho_lambda_1e-16_ohm_m2": {"along a": 8.45, "along c": 11.8, "mean": 9.33}, "ballistic_conductance_1e15_S_m2": {"(0001)": 0.674, "(10-10)": 0.837, "(11-20)": 0.861, "(10-11)": 0.816, "mean over all planes": 0.804}, "area_of_both_spins_per_A2": 32.8, "mean_speed_1e5_m_s": 11.7, "states_per_eV_and_atom": 0.281}}, "mean_rho_lambda": {"range_across_methods_as_percent_of_their_mean": 4.3, "over_copper's_in_the_same_functional": {"r²SCAN": 1.44, "PBEsol": 1.43, "RPBE": 1.4, "r²SCAN with spin–orbit coupling": 1.45, "LAK": 1.46, "TASK": 1.44, "HSE06": 1.42}}, "sheets_in_r²SCAN_at_0_K_with_at_least_1_percent_of_the_area": [{"copies": 1, "form": "open", "percent_of_the_area": 46.0, "mean_speed_1e5_m_s": 8.14}, {"copies": 3, "form": "closed, around electrons", "percent_of_the_area": 36.0, "mean_speed_1e5_m_s": 10.7}, {"copies": 2, "form": "closed, around electrons", "percent_of_the_area": 15.0, "mean_speed_1e5_m_s": 10.9}, {"copies": 1, "form": "closed, around holes", "percent_of_the_area": 2.2, "mean_speed_1e5_m_s": 6.36}], "percent_of_the_projected_states_within_0.1_eV_of_the_Fermi_level_in_r²SCAN": {"Cu s": 20, "Cu p": 28, "Cu d": 23, "Cd s": 10, "Cd p": 18, "Cd d": 1}, "notes_on_the_results": {"doubts": ["In HSE06 the program warned of a possible lower state, with a gap or unpaired spins, though true metals can get that warning too. A search of the primitive cell found none."]}, "run_times": ["r²SCAN relaxation of the crystal, with a search for lower electronic states, in the DFT code (12 atoms): 173 s on 32 vCPUs (AMD EPYC).", "PBEsol relaxation of the crystal, with a search for lower electronic states, in the DFT code (12 atoms): 99 s on 32 vCPUs (AMD EPYC 9755).", "RPBE relaxation of the crystal, with a search for lower electronic states, in the DFT code (12 atoms): 86 s on 32 vCPUs (Intel Xeon).", "r²SCAN Fermi surface, in the DFT code (12 atoms): 45 s on 16 vCPUs (Intel Xeon 6975P-C).", "PBEsol Fermi surface, in the DFT code (12 atoms): 46 s on 16 vCPUs (Intel Xeon).", "RPBE Fermi surface, in the DFT code (12 atoms): 33 s on 16 vCPUs (Intel Xeon 6975P-C).", "r²SCAN with spin–orbit coupling Fermi surface, in the DFT code (12 atoms): 277 s on 16 vCPUs (Intel Xeon).", "LAK Fermi surface, in the DFT code (12 atoms): 61 s on 16 vCPUs (Intel Xeon).", "TASK Fermi surface, in the DFT code (12 atoms): 26 s on 16 vCPUs (AMD EPYC).", "HSE06 Fermi surface, in the DFT code (12 atoms): 123 s on 16 vCPUs (Intel Xeon 6975P-C).", "HSE06 Fermi surface after a search for lower electronic states, in the DFT code (12 atoms): 553 s on 16 vCPUs (Intel Xeon)."]}